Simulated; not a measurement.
{"material": "I-42d CdSiAs₂(110) on F-43m InSb(110)", "family": "junctions of semiconductors and insulators", "design": {"substrate": "InSb", "film": "CdSiAs2", "fit": 1}, "method": "One abrupt interface between two stoichiometric slabs in vacuum, at 0 K, with the film strained to the substrate. Indices are on the axes of each space group's standard setting. Each crystal was relaxed beforehand in r²SCAN+rVV10 in VASP. The learned potential PET-MAD ranked its faces and endings, and with D3 chose the arrangement, and but for magnetic metals and some other magnets set the film's thinning and inner displacements and each slab's far face, which DFT holds as they are. r²SCAN+rVV10 in our DFT code (PAW, 480 eV, dipole correction) relaxed up to 6 Å on each side of the interface, and the same atoms of each slab alone, for up to three pairs of endings. The values are those of the pair with the highest work of separation less the cost of its two cuts, which is the potential's less what the bare slabs gain in DFT. Band edges are those of the unstrained bulk crystals in HSE06, plus any spin–orbit shift from r²SCAN in VASP, lined up by the atoms' potentials in each slab's middle, and followed to the interface along any field there.", "check_against_measurements": {"summary": "The valence offsets were compared with published measurements on 103 pairs, whatever face was measured, and the conduction offsets on 40, many of them derived from measured gaps. They were 0.91 and 0.93 eV off (root mean square). Half of the valence offsets were within 0.38 eV, but 19 missed by over 1 eV, and the worst by 3.9 eV. Sorted afterwards, those with a face that is said to be made neutral by a partly filled plane, or with a warning of a field, did no better than predicting no change, and those with a gap of over 6 eV were about 1.2 eV off. The work and the dipole are unchecked. About a fifth of the library was added after this comparison: most of its magnets, ordered alloys and semimetals, every crystal of over 24 atoms, and those with Pr, Nd or a noble gas.", "properties": {"valence offset": {"bar": "missed, with a mean error in a change of 0.92 eV, against a bar of 0.35 and 1.76 for predicting no change", "least_change_taken_as_resolved": "0.95 eV"}, "conduction offset": {"bar": "missed, with a mean error in a change of 0.70 eV, against a bar of 0.35 and 1.42 for predicting no change", "least_change_taken_as_resolved": "0.95 eV"}}}, "known_limit": "Our DFT code often warns that a k-mesh, which is shifted off Γ, lacks the crystal's symmetry. For 107 bulk crystals with that warning, the HSE06 gaps were within 0.1 eV of VASP's. Its effect on the slabs is untested.", "warnings": ["Nothing tests how far the two crystals would react in time, or whether this interface could be grown. Other faces, endings or oxygen contents can give very different values."], "caution": "Some of these results are doubtful; see the notes after them.", "substrate": {"formula": "InSb", "space_group": "F-43m", "lattice_lengths_A": [6.528, 6.528, 6.528], "face": "(110)", "cells_in_the_ending": 1, "outer_planes_before_relaxing": "InSb, InSb at 2.3 Å", "on_the_relaxed_bare_face": "each element's outermost atom lies at a depth of 0.0 Å for Sb and 0.8 Å for In", "hse06_gap_eV": 0.09, "r2scan_rvv10_gap_without_spin_orbit_coupling_eV": 0.09, "spin_orbit_coupling_included": true, "bare_ionisation_energy_eV": 4.59, "bare_electron_affinity_eV": 4.5}, "film": {"formula": "CdSiAs2", "space_group": "I-42d", "lattice_lengths_A": [5.9, 5.9, 10.918], "face": "(110)", "cells_in_the_ending": 1, "outer_planes_before_relaxing": "CdSiAs, As at 0.3 Å, CdSiAs at 2.2 Å, As at 2.4 Å", "on_the_relaxed_bare_face": "each element's outermost atom lies at a depth of 0.0 Å for As, 0.9 Å for Cd and 1.0 Å for Si", "note": "The lattice lengths are the unstrained crystal's, and the bare levels the strained film's.", "hse06_gap_eV": 1.45, "r2scan_rvv10_gap_without_spin_orbit_coupling_eV": 1.13, "spin_orbit_coupling_included": true, "bare_ionisation_energy_eV": 5.3, "bare_electron_affinity_eV": 3.85}, "fit": "2 cells of CdSiAs₂(110) on 3 of InSb(110), with [1-10] along [1-1-2], in 90.4 Å² and 148 atoms; the film is strained by +3.5% and −4.2% in the plane and −0.4% along its normal", "values": {"valence_offset_eV": -0.34, "conduction_offset_eV": 1.02, "work_of_separation_J_per_m2": 0.66, "shortest_distance_across_A": 2.63, "interface_dipole_eV": 0.37, "alignment": "straddling (type I), with the lower conduction edge in InSb and the higher valence edge in InSb"}, "standard_errors": {}, "definitions": {"valence_offset_eV": "The film's valence edge less the substrate's.", "conduction_offset_eV": "The film's conduction edge less the substrate's.", "work_of_separation_J_per_m2": "The energy to part the interface into two relaxed slabs, with the film still strained.", "shortest_distance_across_A": "The shortest distance between an atom of the substrate and one of the film.", "interface_dipole_eV": "How far joining raises the film's levels against the substrate's, from where a common vacuum level puts them."}, "search": ["the learned potential PET-MAD, with D3's dispersion, relaxed 32 placings, and has a work of separation of 0.67 J/m² for this one", "InSb ends, before relaxing and in one cell of its face, in InSb, InSb at 2.3 Å", "CdSiAs₂ ends, before relaxing and in one cell of its face, in CdSiAs, As at 0.3 Å, CdSiAs at 2.2 Å, As at 2.4 Å"], "other_endings": [], "bonding": "shortest distance across 2.63 Å (As–Sb, the film's atom first); contacts within 1.17 times their covalent radii and 0.7 Å of both atoms' shortest: As–Sb 2.2 per nm² at 2.63–2.77 Å, Si–In 2.2 per nm² at 2.63–2.67 Å, As–In 1.1 per nm² at 2.78 Å, Cd–Sb 2.2 per nm² at 2.79–2.97 Å", "structure": {"cell_A": [[4.616, 6.528, 0.0], [-9.231, 6.528, 0.0], [0.0, 0.0, 60.48]], "symbols": "In Sb In Sb In Sb In Sb In Sb In Sb In Sb In Sb In Sb In Sb In Sb In Sb In Sb In Sb In Sb In Sb In Sb In Sb In Sb In Sb In Sb In Sb In Sb In Sb In Sb In Sb In Sb In Sb In Sb In Sb As Cd Si As As Cd Si As As Cd Si As As Cd Si As As Cd Si As As Cd Si As As Cd Si As As Cd Si As As Cd Si As As Cd Si As As Cd Si As As Cd Si As As Cd Si As As Cd Si As As Cd Si As As Cd Si As As Cd Si As As Cd Si As As Cd Si As As Cd Si As As Cd Si As As Cd Si As", "substrate_atoms": 60, "positions_from_the_learned_potential_A": [[-2.31, 10.26, 8.75], [-4.62, 11.63, 7.93], [-4.61, 6.47, 10.43], [-2.3, 8.11, 10.53], [-2.31, 9.79, 12.8], [-4.62, 11.42, 12.8], [-4.62, 6.53, 15.11], [-2.31, 8.16, 15.11], [-2.31, 9.79, 17.42], [-4.62, 11.42, 17.42], [-4.62, 6.53, 19.72], [-2.31, 8.16, 19.72], [-2.31, 9.79, 22.03], [-4.62, 11.42, 22.03], [-4.62, 6.53, 24.34], [-2.31, 8.16, 24.34], [-2.33, 9.85, 26.59], [-4.61, 11.54, 26.73], [-4.4, 6.32, 29.03], [-2.36, 8.25, 28.84], [2.3, 3.73, 8.75], [0.0, 5.1, 7.93], [-4.61, 13.0, 10.43], [-6.92, 8.11, 10.53], [2.31, 3.26, 12.8], [-0.0, 4.9, 12.8], [0.0, 0.0, 15.11], [-6.92, 8.16, 15.11], [-6.92, 9.79, 17.42], [-0.0, 4.9, 17.42], [0.0, 0.0, 19.72], [-6.92, 8.16, 19.72], [2.31, 3.26, 22.03], [-0.0, 4.9, 22.03], [0.0, 0.0, 24.34], [-6.92, 8.16, 24.34], [-6.79, 9.75, 26.67], [0.06, 4.74, 26.56], [4.33, 6.56, 29.12], [-6.81, 7.97, 28.9], [-2.31, 3.73, 8.75], [-4.62, 5.1, 7.93], [0.01, 6.47, 10.43], [2.31, 8.11, 10.53], [-2.31, 3.26, 12.8], [-4.62, 4.9, 12.8], [0.0, 6.53, 15.11], [-2.31, 1.63, 15.11], [-2.31, 3.26, 17.42], [-4.62, 4.9, 17.42], [0.0, 6.53, 19.72], [2.31, 8.16, 19.72], [-2.31, 3.26, 22.03], [-4.62, 4.9, 22.03], [0.0, 6.53, 24.34], [-2.31, 1.63, 24.34], [-2.35, 3.31, 26.58], [-4.63, 4.9, 26.62], [-0.24, 6.46, 28.7], [2.04, 8.19, 28.88], [-3.18, 2.41, 52.55], [-2.93, 4.79, 51.58], [-0.39, 8.14, 51.56], [-0.54, 5.85, 52.01], [0.32, 2.58, 50.15], [-2.2, 1.8, 50.09], [-6.65, 4.94, 49.98], [-4.45, 5.73, 49.71], [-0.95, 5.65, 48.05], [-0.95, 8.24, 47.86], [-3.21, 5.01, 47.85], [-3.13, 2.66, 47.73], [-4.28, 5.93, 45.97], [0.21, 5.01, 45.8], [-4.39, 8.27, 45.8], [0.17, 2.41, 45.63], [-3.3, 2.42, 43.89], [-3.25, 5.01, 43.72], [-0.92, 8.27, 43.72], [-0.81, 5.93, 43.55], [0.34, 2.66, 41.81], [-4.4, 8.28, 41.64], [0.23, 5.0, 41.64], [-4.45, 5.68, 41.47], [-0.99, 5.68, 39.73], [-0.94, 8.28, 39.57], [-3.23, 5.0, 39.56], [-3.12, 2.67, 39.39], [-4.28, 5.93, 37.65], [0.21, 5.01, 37.49], [-4.39, 8.27, 37.48], [0.17, 2.41, 37.32], [-3.3, 2.43, 35.58], [-3.16, 5.03, 35.45], [-0.91, 8.2, 35.44], [-0.72, 5.88, 35.18], [0.3, 2.67, 33.5], [-2.15, 1.79, 33.29], [0.29, 5.03, 33.18], [-4.36, 5.67, 33.22], [-0.98, 5.8, 31.31], [-1.2, 8.55, 31.35], [-3.29, 5.1, 31.15], [-3.32, 2.77, 31.15], [-5.48, 8.94, 52.55], [-5.23, 11.32, 51.58], [-7.32, 8.14, 51.56], [-7.46, 5.85, 52.01], [-1.98, 9.11, 50.15], [-4.51, 8.33, 50.09], [0.27, 4.94, 49.98], [2.47, 5.73, 49.71], [-7.88, 5.65, 48.05], [-7.88, 8.24, 47.86], [-5.52, 11.53, 47.85], [-5.44, 9.18, 47.73], [2.65, 5.93, 45.97], [-6.71, 5.01, 45.8], [-2.08, 1.74, 45.8], [-2.14, 8.94, 45.63], [-5.6, 8.94, 43.89], [-5.55, 11.54, 43.72], [-7.85, 8.27, 43.72], [-7.74, 5.93, 43.55], [-1.97, 9.19, 41.81], [-2.09, 1.75, 41.64], [-6.69, 5.0, 41.64], [2.47, 5.68, 41.47], [-7.91, 5.68, 39.73], [-7.86, 8.28, 39.57], [-5.54, 11.53, 39.56], [-5.43, 9.19, 39.39], [2.65, 5.93, 37.65], [-6.71, 5.01, 37.49], [-2.08, 1.74, 37.48], [-2.14, 8.94, 37.32], [-5.63, 8.99, 35.57], [-5.59, 11.6, 35.36], [-7.85, 8.3, 35.43], [-7.75, 5.96, 35.3], [-2.1, 9.18, 33.67], [-4.56, 8.26, 33.27], [-6.6, 4.97, 33.5], [2.54, 5.74, 33.04], [-7.58, 5.37, 31.45], [-7.4, 8.0, 31.82], [-5.3, 11.54, 31.23], [-5.21, 9.24, 30.81]], "relaxed_positions_A": [[-2.31, 10.26, 8.75], [-4.62, 11.63, 7.93], [-4.61, 6.47, 10.43], [-2.3, 8.11, 10.53], [-2.31, 9.79, 12.8], [-4.62, 11.42, 12.8], [-4.62, 6.53, 15.11], [-2.31, 8.16, 15.11], [-2.31, 9.79, 17.42], [-4.62, 11.42, 17.42], [-4.62, 6.53, 19.72], [-2.31, 8.16, 19.72], [-2.31, 9.79, 22.03], [-4.62, 11.42, 22.03], [-4.62, 6.53, 24.34], [-2.31, 8.16, 24.34], [-2.32, 9.86, 26.59], [-4.61, 11.53, 26.7], [-4.38, 6.33, 29.06], [-2.37, 8.28, 28.86], [2.3, 3.73, 8.75], [0.0, 5.1, 7.93], [-4.61, 13.0, 10.43], [-6.92, 8.11, 10.53], [2.31, 3.26, 12.8], [0.0, 4.9, 12.8], [0.0, 0.0, 15.11], [-6.92, 8.16, 15.11], [-6.92, 9.79, 17.42], [0.0, 4.9, 17.42], [0.0, 0.0, 19.72], [-6.92, 8.16, 19.72], [2.31, 3.26, 22.03], [0.0, 4.9, 22.03], [0.0, 0.0, 24.34], [-6.92, 8.16, 24.34], [-6.79, 9.75, 26.68], [0.06, 4.74, 26.56], [4.32, 6.54, 29.12], [-6.8, 7.96, 28.92], [-2.31, 3.73, 8.75], [-4.62, 5.1, 7.93], [0.01, 6.47, 10.43], [2.31, 8.11, 10.53], [-2.31, 3.26, 12.8], [-4.62, 4.9, 12.8], [0.0, 6.53, 15.11], [-2.31, 1.63, 15.11], [-2.31, 3.26, 17.42], [-4.62, 4.9, 17.42], [0.0, 6.53, 19.72], [2.31, 8.16, 19.72], [-2.31, 3.26, 22.03], [-4.62, 4.9, 22.03], [0.0, 6.53, 24.34], [-2.31, 1.63, 24.34], [-2.36, 3.31, 26.58], [-4.62, 4.93, 26.63], [-0.23, 6.48, 28.71], [2.06, 8.2, 28.88], [-3.18, 2.4, 52.56], [-2.93, 4.79, 51.59], [-0.4, 8.13, 51.58], [-0.55, 5.84, 52.02], [0.32, 2.58, 50.16], [-2.21, 1.8, 50.1], [-6.66, 4.94, 49.99], [-4.46, 5.73, 49.73], [-0.96, 5.64, 48.06], [-0.96, 8.24, 47.87], [-3.21, 5.0, 47.86], [-3.14, 2.65, 47.74], [-4.28, 5.92, 45.98], [0.21, 5.01, 45.81], [-4.39, 8.26, 45.81], [0.16, 2.41, 45.64], [-3.3, 2.41, 43.9], [-3.25, 5.01, 43.74], [-0.93, 8.26, 43.73], [-0.82, 5.92, 43.56], [0.33, 2.66, 41.82], [-4.41, 8.27, 41.66], [0.22, 5.0, 41.65], [-4.46, 5.67, 41.49], [-1.0, 5.67, 39.75], [-0.95, 8.27, 39.58], [-3.24, 5.0, 39.58], [-3.13, 2.66, 39.41], [-4.28, 5.92, 37.67], [0.21, 5.01, 37.5], [-4.39, 8.26, 37.5], [0.16, 2.41, 37.33], [-3.31, 2.42, 35.59], [-3.16, 5.02, 35.47], [-0.93, 8.2, 35.44], [-0.72, 5.87, 35.19], [0.31, 2.68, 33.51], [-2.15, 1.8, 33.3], [0.29, 5.04, 33.19], [-4.36, 5.66, 33.23], [-0.98, 5.79, 31.3], [-1.17, 8.52, 31.37], [-3.3, 5.09, 31.16], [-3.3, 2.76, 31.16], [-5.49, 8.93, 52.56], [-5.24, 11.31, 51.59], [-7.32, 8.13, 51.58], [-7.47, 5.84, 52.02], [-1.99, 9.1, 50.16], [-4.52, 8.32, 50.1], [0.26, 4.94, 49.99], [2.47, 5.73, 49.73], [-7.88, 5.64, 48.06], [-7.88, 8.24, 47.87], [-5.52, 11.53, 47.86], [-5.44, 9.18, 47.74], [2.64, 5.92, 45.98], [-6.72, 5.01, 45.81], [-2.08, 1.73, 45.81], [-2.15, 8.94, 45.64], [-5.61, 8.94, 43.9], [-5.56, 11.54, 43.74], [-7.85, 8.26, 43.73], [-7.74, 5.92, 43.56], [-1.98, 9.18, 41.82], [-2.1, 1.74, 41.66], [-6.7, 5.0, 41.65], [2.47, 5.67, 41.49], [-7.92, 5.67, 39.75], [-7.87, 8.27, 39.58], [-5.54, 11.52, 39.58], [-5.44, 9.19, 39.41], [2.64, 5.92, 37.67], [-6.72, 5.01, 37.5], [-2.08, 1.73, 37.5], [-2.15, 8.94, 37.33], [-5.62, 8.98, 35.58], [-5.59, 11.58, 35.38], [-7.86, 8.29, 35.44], [-7.75, 5.95, 35.3], [-2.12, 9.17, 33.67], [-4.58, 8.26, 33.26], [-6.61, 4.96, 33.48], [2.53, 5.75, 33.08], [-7.6, 5.36, 31.43], [-7.41, 7.99, 31.83], [-5.34, 11.57, 31.25], [-5.2, 9.26, 30.76]], "largest_force_eV_per_A": 0.031}, "notes_on_the_results": {"warnings": ["r²SCAN inverts InSb's bands, at least with spin–orbit coupling, so its shifts are those of its p and s levels at Γ, which were told apart once beforehand. Its edges are less sure for that."]}, "run_times": ["structure search with the learned potential PET-MAD and D3 (148 atoms): 190 s on 16 vCPUs (Intel Xeon).", "r²SCAN+rVV10 potentials and edges of a bulk crystal in our DFT code, 2 runs (2 to 8 atoms): 5 to 9 s each on 16 vCPUs (AMD EPYC, Intel Xeon).", "HSE06 band edges of a bulk crystal in our DFT code, 2 runs (2 to 8 atoms): 6 to 12 s each on 16 vCPUs (AMD EPYC).", "r²SCAN+rVV10 relaxation of a slab in our DFT code, 3 runs (60 to 148 atoms): 145 to 243 s each on 16 vCPUs (AMD EPYC, Intel Xeon).", "r²SCAN+rVV10 single point of a slab in our DFT code, 3 runs (60 to 148 atoms): 34 to 362 s each on 16 vCPUs (AMD EPYC, Intel Xeon)."]}